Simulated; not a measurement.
{"material": "P6₃mc ZnO(0001)A on Fdd2 Ba₃P₄(110)", "family": "junctions of semiconductors and insulators", "design": {"substrate": "Ba3P4", "film": "ZnO", "fit": 1}, "method": "One abrupt interface between two stoichiometric slabs in vacuum, at 0 K, with the film strained to the substrate. Indices are on the axes of each space group's standard setting. Each crystal was relaxed beforehand in r²SCAN+rVV10 in VASP. The learned potential PET-MAD ranked its faces and endings, and with D3 chose the arrangement, and but for magnetic metals and some other magnets set the film's thinning and inner displacements and each slab's far face, which DFT holds as they are. r²SCAN+rVV10 in our DFT code (PAW, 480 eV, dipole correction) relaxed up to 6 Å on each side of the interface, and the same atoms of each slab alone, for up to three pairs of endings. The values are those of the pair with the highest work of separation less the cost of its two cuts, which is the potential's less what the bare slabs gain in DFT. Band edges are those of the unstrained bulk crystals in HSE06, plus any spin–orbit shift from r²SCAN in VASP, lined up by the atoms' potentials in each slab's middle, and followed to the interface along any field there.", "check_against_measurements": {"summary": "The valence offsets were compared with published measurements on 103 pairs, whatever face was measured, and the conduction offsets on 40, many of them derived from measured gaps. They were 0.91 and 0.93 eV off (root mean square). Half of the valence offsets were within 0.38 eV, but 19 missed by over 1 eV, and the worst by 3.9 eV. Sorted afterwards, those with a face that is said to be made neutral by a partly filled plane, or with a warning of a field, did no better than predicting no change, and those with a gap of over 6 eV were about 1.2 eV off. The work and the dipole are unchecked. About a fifth of the library was added after this comparison: most of its magnets, ordered alloys and semimetals, every crystal of over 24 atoms, and those with Pr, Nd or a noble gas.", "properties": {"valence offset": {"bar": "missed, with a mean error in a change of 0.92 eV, against a bar of 0.35 and 1.76 for predicting no change", "least_change_taken_as_resolved": "0.95 eV"}, "conduction offset": {"bar": "missed, with a mean error in a change of 0.70 eV, against a bar of 0.35 and 1.42 for predicting no change", "least_change_taken_as_resolved": "0.95 eV"}}}, "known_limit": "Our DFT code often warns that a k-mesh, which is shifted off Γ, lacks the crystal's symmetry. For 107 bulk crystals with that warning, the HSE06 gaps were within 0.1 eV of VASP's. Its effect on the slabs is untested.", "warnings": ["Nothing tests how far the two crystals would react in time, or whether this interface could be grown. Other faces, endings or oxygen contents can give very different values."], "caution": "Some of these results are doubtful; see the notes after them.", "substrate": {"formula": "Ba3P4", "space_group": "Fdd2", "lattice_lengths_A": [14.824, 18.217, 6.184], "face": "(110)", "cells_in_the_ending": 1, "outer_planes_before_relaxing": "P, Ba₂ at 0.7 Å, P₃ at 1.8 Å, Ba₂ at 2.6 Å", "on_the_relaxed_bare_face": "each element's outermost atom lies at a depth of 0.0 Å for Ba and 0.4 Å for P", "hse06_gap_eV": 1.07, "r2scan_rvv10_gap_without_spin_orbit_coupling_eV": 0.64, "spin_orbit_coupling_included": true, "bare_ionisation_energy_eV": 2.72, "bare_electron_affinity_eV": 1.65}, "film": {"formula": "ZnO", "space_group": "P6_3mc", "lattice_lengths_A": [3.232, 3.232, 5.202], "face": "(0001)A", "cells_in_the_ending": 4, "outer_planes_before_relaxing": "Zn₃, O₄ at 0.6 Å, Zn₄ at 2.6 Å", "on_the_relaxed_bare_face": "each element's outermost atom lies at a depth of 0.0 Å for Zn and 0.2 Å for O", "note": "The lattice lengths are the unstrained crystal's, and the bare levels the strained film's.", "hse06_gap_eV": 2.52, "r2scan_rvv10_gap_without_spin_orbit_coupling_eV": 1.19, "spin_orbit_coupling_included": true, "bare_ionisation_energy_eV": 6.2, "bare_electron_affinity_eV": 3.67}, "fit": "8 cells of ZnO(0001)A on 1 of Ba₃P₄(110), with [11-20] along [001], in 72.6 Å² and 200 atoms; the film is strained by +4.9% and −4.3% in the plane and −0.5% along its normal", "values": {"valence_offset_eV": -1.99, "conduction_offset_eV": -0.54, "work_of_separation_J_per_m2": 2.0, "shortest_distance_across_A": 2.36, "interface_dipole_eV": 1.48, "alignment": "staggered (type II), with the lower conduction edge in ZnO and the higher valence edge in Ba₃P₄"}, "standard_errors": {"valence_offset_eV": 0.2, "conduction_offset_eV": 0.2, "interface_dipole_eV": 0.2}, "definitions": {"valence_offset_eV": "The film's valence edge less the substrate's.", "conduction_offset_eV": "The film's conduction edge less the substrate's.", "work_of_separation_J_per_m2": "The energy to part the interface into two relaxed slabs, with the film still strained.", "shortest_distance_across_A": "The shortest distance between an atom of the substrate and one of the film.", "interface_dipole_eV": "How far joining raises the film's levels against the substrate's, from where a common vacuum level puts them.", "standard_errors": "Rough allowances for tied endings, a field in a slab, charge in r²SCAN's bands or a semimetal's gap on the k-mesh. They aren't statistical, and leave out the method's own error."}, "search": ["the learned potential PET-MAD, with D3's dispersion, relaxed 32 placings of 2 pairs of endings, and has a work of separation of 2.09 J/m² for this one", "Ba₃P₄ ends, before relaxing and in one cell of its face, in P, Ba₂ at 0.7 Å, P₃ at 1.8 Å, Ba₂ at 2.6 Å", "ZnO(0001)A is made neutral by a partly filled outer plane, and ends, before relaxing and in 4 cells of its face, in Zn₃, O₄ at 0.6 Å, Zn₄ at 2.6 Å"], "other_endings": ["in the same DFT with ZnO ending in O, Zn₄ at 2.0 Å, O₄ at 2.6 Å, which ranks 0.63 J/m² behind: valence offset −1.91 eV, conduction offset −0.46 eV, dipole +2.69 eV and work of separation 1.17 J/m², with a bare ionisation energy of 7.31 eV for ZnO and O–P nearest across (its joined cell's furthest atom, of P, moved 1.27 Å; less sure, for a field in a slab, charge in r²SCAN's own bands, states deep in a bare slab's gap, a rearranged joined cell and a rearranged bare slab)"], "bonding": "shortest distance across 2.36 Å (Zn–P, the film's atom first); contacts within 1.17 times their covalent radii and 0.7 Å of both atoms' shortest: Zn–P 5.5 per nm² at 2.36–2.47 Å, O–Ba 8.3 per nm² at 2.53–2.61 Å, Zn–Ba 1.4 per nm² at 3.77 Å", "structure": {"cell_A": [[6.184, 0.0, 0.0], [0.0, 11.743, 0.0], [0.0, 0.0, 60.48]], "symbols": "P Ba Ba P P P Ba Ba P P P Ba Ba P P Ba Ba P P P Ba Ba P P P Ba Ba P P Ba Ba P P P Ba Ba P P P Ba Ba P P Ba Ba P P P Ba Ba P P P Ba Ba P Zn O O O O Zn Zn Zn Zn O O O O Zn Zn Zn Zn O O O O Zn Zn Zn Zn O O O O Zn Zn Zn Zn O O O O Zn Zn Zn Zn O O O O Zn Zn Zn Zn O O O O Zn Zn Zn Zn O O O O Zn Zn Zn Zn O O O O Zn Zn Zn Zn O O O O Zn Zn Zn Zn O O O O Zn Zn Zn Zn O O O O Zn Zn Zn Zn O O O O Zn Zn Zn Zn O O O O Zn Zn Zn Zn O O O O Zn Zn Zn Zn O O O O Zn Zn Zn Zn O O O O Zn Zn Zn Zn O O O O Zn Zn Zn", "substrate_atoms": 56, "positions_from_the_learned_potential_A": [[0.3, 8.52, 7.48], [0.13, 11.53, 8.2], [1.53, 5.77, 8.21], [1.63, 8.86, 9.18], [4.81, 4.76, 9.16], [6.12, 2.97, 9.11], [3.1, 2.47, 10.36], [4.67, 8.11, 10.01], [6.15, 1.51, 10.91], [4.7, 11.54, 10.85], [1.53, 7.47, 11.03], [1.6, 10.56, 11.99], [0.04, 4.65, 12.08], [0.13, 7.81, 12.73], [3.22, 3.84, 13.2], [3.15, 7.02, 13.84], [4.69, 1.05, 13.96], [4.6, 4.17, 14.91], [1.68, 0.13, 14.96], [3.05, 10.13, 14.98], [0.0, 9.36, 15.84], [1.55, 3.48, 15.84], [3.05, 8.58, 16.7], [1.68, 6.84, 16.72], [4.6, 2.8, 16.77], [4.69, 5.92, 17.72], [3.15, 11.69, 17.84], [3.22, 3.13, 18.48], [0.13, 10.9, 18.95], [0.05, 2.34, 19.59], [1.6, 8.11, 19.71], [1.51, 11.23, 20.66], [4.77, 7.19, 20.71], [6.15, 5.45, 20.73], [3.1, 4.68, 21.59], [4.64, 10.55, 21.59], [6.15, 3.91, 22.45], [4.77, 2.16, 22.47], [1.51, 9.87, 22.52], [1.6, 1.24, 23.47], [0.05, 7.02, 23.59], [0.13, 10.2, 24.23], [3.14, 6.33, 24.76], [3.18, 9.5, 25.4], [4.67, 3.57, 25.45], [4.57, 6.7, 26.46], [1.77, 2.56, 26.32], [3.08, 0.82, 26.42], [6.16, 0.24, 27.27], [1.43, 6.13, 27.47], [3.07, 11.3, 28.28], [1.75, 9.47, 28.25], [4.45, 5.62, 28.41], [4.96, 8.79, 29.52], [2.37, 2.93, 29.53], [5.57, 3.72, 28.4], [0.54, 5.93, 53.0], [1.96, 4.92, 51.99], [0.53, 7.58, 51.97], [5.29, 4.92, 52.0], [3.62, 7.78, 52.0], [5.16, 8.79, 51.53], [0.53, 5.69, 50.77], [2.08, 8.79, 51.53], [3.63, 5.94, 51.52], [5.17, 8.87, 49.46], [0.53, 5.92, 48.96], [2.07, 8.87, 49.46], [3.63, 5.91, 49.45], [2.17, 4.81, 48.7], [0.53, 7.89, 48.72], [5.08, 4.8, 48.7], [3.62, 7.8, 48.81], [2.08, 4.84, 46.76], [0.53, 7.77, 46.76], [5.17, 4.84, 46.76], [3.62, 7.77, 46.76], [5.17, 8.84, 46.15], [0.53, 5.9, 46.15], [2.08, 8.84, 46.15], [3.62, 5.9, 46.15], [5.17, 8.85, 44.17], [0.53, 5.91, 44.17], [2.08, 8.85, 44.17], [3.62, 5.91, 44.17], [2.08, 4.85, 43.56], [0.53, 7.79, 43.56], [5.17, 4.85, 43.56], [3.62, 7.79, 43.56], [2.08, 4.84, 41.59], [0.53, 7.77, 41.59], [5.17, 4.84, 41.59], [3.62, 7.77, 41.59], [5.17, 8.84, 40.97], [0.53, 5.9, 40.97], [2.08, 8.84, 40.97], [3.62, 5.9, 40.97], [5.17, 8.85, 39.0], [0.53, 5.91, 39.0], [2.08, 8.85, 39.0], [3.62, 5.91, 39.0], [2.08, 4.85, 38.39], [0.53, 7.79, 38.39], [5.17, 4.85, 38.39], [3.62, 7.79, 38.39], [2.08, 4.84, 36.41], [0.53, 7.77, 36.41], [5.17, 4.84, 36.41], [3.62, 7.77, 36.41], [5.17, 8.84, 35.8], [0.53, 5.9, 35.8], [2.08, 8.84, 35.8], [3.62, 5.9, 35.8], [5.13, 8.86, 33.82], [0.54, 5.93, 33.78], [2.04, 8.83, 33.83], [3.59, 5.94, 33.82], [2.09, 4.83, 33.19], [0.48, 7.83, 33.19], [5.13, 4.83, 33.39], [3.59, 7.81, 33.17], [2.03, 4.9, 31.17], [0.44, 7.77, 31.19], [5.07, 4.82, 31.41], [3.44, 7.77, 31.22], [0.43, 5.89, 31.08], [1.94, 8.87, 30.59], [3.6, 5.93, 30.74], [3.63, 0.06, 53.0], [5.05, 10.79, 51.99], [3.62, 1.71, 51.97], [2.2, 10.79, 52.0], [0.53, 1.91, 52.0], [2.07, 2.92, 51.53], [3.62, 11.56, 50.77], [5.18, 2.92, 51.53], [0.53, 0.07, 51.52], [2.08, 3.0, 49.46], [3.62, 0.05, 48.96], [5.16, 3.0, 49.46], [0.53, 0.04, 49.45], [5.26, 10.68, 48.7], [3.62, 2.02, 48.72], [1.98, 10.68, 48.7], [0.53, 1.92, 48.81], [5.17, 10.71, 46.76], [3.62, 1.9, 46.76], [2.08, 10.71, 46.76], [0.53, 1.9, 46.76], [2.08, 2.97, 46.15], [3.62, 0.03, 46.15], [5.17, 2.97, 46.15], [0.53, 0.03, 46.15], [2.08, 2.98, 44.17], [3.62, 0.04, 44.17], [5.17, 2.98, 44.17], [0.53, 0.04, 44.17], [5.17, 10.72, 43.56], [3.62, 1.92, 43.56], [2.08, 10.72, 43.56], [0.53, 1.92, 43.56], [5.17, 10.71, 41.59], [3.62, 1.9, 41.59], [2.08, 10.71, 41.59], [0.53, 1.9, 41.59], [2.08, 2.97, 40.97], [3.62, 0.03, 40.97], [5.17, 2.97, 40.97], [0.53, 0.03, 40.97], [2.08, 2.98, 39.0], [3.62, 0.04, 39.0], [5.17, 2.98, 39.0], [0.53, 0.04, 39.0], [5.17, 10.72, 38.39], [3.62, 1.92, 38.39], [2.08, 10.72, 38.39], [0.53, 1.92, 38.39], [5.17, 10.71, 36.41], [3.62, 1.9, 36.41], [2.08, 10.71, 36.41], [0.53, 1.9, 36.41], [2.08, 2.97, 35.8], [3.62, 0.03, 35.8], [5.17, 2.97, 35.8], [0.53, 0.03, 35.8], [2.14, 2.99, 33.81], [3.64, 0.06, 33.82], [5.21, 2.95, 33.83], [0.52, 0.05, 33.77], [5.14, 10.7, 33.19], [3.66, 1.92, 33.16], [2.11, 10.7, 33.35], [0.6, 1.96, 33.21], [5.2, 10.74, 31.18], [3.87, 1.83, 31.22], [2.14, 10.69, 31.36], [0.68, 1.89, 31.2], [3.63, 0.02, 30.65], [5.36, 2.99, 30.64], [0.58, 0.03, 31.12]], "relaxed_positions_A": [[0.3, 8.52, 7.48], [0.13, 11.53, 8.2], [1.53, 5.77, 8.21], [1.63, 8.86, 9.18], [4.81, 4.76, 9.16], [6.12, 2.97, 9.11], [3.1, 2.47, 10.36], [4.67, 8.11, 10.01], [6.15, 1.51, 10.91], [4.7, 11.54, 10.85], [1.53, 7.47, 11.03], [1.6, 10.56, 11.99], [0.04, 4.65, 12.08], [0.13, 7.81, 12.73], [3.22, 3.84, 13.2], [3.15, 7.02, 13.84], [4.69, 1.05, 13.96], [4.6, 4.17, 14.91], [1.68, 0.13, 14.96], [3.05, 10.13, 14.98], [0.0, 9.36, 15.84], [1.55, 3.48, 15.84], [3.05, 8.58, 16.7], [1.68, 6.84, 16.72], [4.6, 2.8, 16.77], [4.69, 5.92, 17.72], [3.15, 11.69, 17.84], [3.22, 3.13, 18.48], [0.13, 10.9, 18.95], [0.05, 2.34, 19.59], [1.6, 8.11, 19.71], [1.51, 11.23, 20.66], [4.77, 7.19, 20.71], [6.15, 5.45, 20.73], [3.1, 4.68, 21.59], [4.64, 10.55, 21.59], [6.15, 3.91, 22.45], [4.77, 2.16, 22.47], [1.51, 9.87, 22.52], [1.6, 1.24, 23.47], [0.05, 7.02, 23.59], [0.13, 10.2, 24.23], [3.16, 6.33, 24.78], [3.18, 9.48, 25.41], [4.7, 3.56, 25.45], [4.61, 6.7, 26.46], [1.81, 2.61, 26.29], [3.08, 0.83, 26.39], [6.19, 0.23, 27.21], [1.49, 6.07, 27.47], [3.11, 11.3, 28.26], [1.76, 9.48, 28.29], [4.56, 5.63, 28.43], [4.95, 8.78, 29.5], [2.39, 2.92, 29.53], [5.57, 3.68, 28.42], [0.54, 5.93, 53.01], [1.95, 4.91, 52.01], [0.53, 7.57, 51.98], [5.29, 4.91, 52.01], [3.62, 7.77, 52.02], [5.16, 8.78, 51.54], [0.52, 5.68, 50.78], [2.08, 8.78, 51.55], [3.62, 5.93, 51.54], [5.17, 8.86, 49.47], [0.53, 5.92, 48.98], [2.07, 8.86, 49.47], [3.62, 5.9, 49.46], [2.17, 4.8, 48.72], [0.53, 7.88, 48.74], [5.07, 4.8, 48.72], [3.62, 7.79, 48.83], [2.07, 4.83, 46.78], [0.53, 7.77, 46.78], [5.17, 4.83, 46.78], [3.62, 7.77, 46.78], [5.17, 8.83, 46.17], [0.53, 5.89, 46.17], [2.07, 8.83, 46.17], [3.62, 5.89, 46.17], [5.17, 8.84, 44.19], [0.53, 5.91, 44.19], [2.07, 8.84, 44.19], [3.62, 5.91, 44.19], [2.07, 4.84, 43.58], [0.53, 7.78, 43.58], [5.17, 4.84, 43.58], [3.62, 7.78, 43.58], [2.07, 4.83, 41.6], [0.53, 7.77, 41.6], [5.17, 4.83, 41.6], [3.62, 7.77, 41.6], [5.17, 8.83, 40.99], [0.53, 5.89, 40.99], [2.07, 8.83, 40.99], [3.62, 5.89, 40.99], [5.17, 8.84, 39.01], [0.53, 5.91, 39.01], [2.07, 8.84, 39.01], [3.62, 5.91, 39.01], [2.07, 4.84, 38.4], [0.53, 7.78, 38.4], [5.17, 4.84, 38.4], [3.62, 7.78, 38.4], [2.07, 4.83, 36.43], [0.53, 7.77, 36.43], [5.17, 4.83, 36.43], [3.62, 7.77, 36.43], [5.17, 8.83, 35.82], [0.53, 5.89, 35.82], [2.07, 8.83, 35.82], [3.62, 5.89, 35.82], [5.12, 8.85, 33.84], [0.53, 5.92, 33.81], [2.04, 8.82, 33.86], [3.58, 5.94, 33.85], [2.09, 4.84, 33.18], [0.47, 7.83, 33.2], [5.11, 4.83, 33.39], [3.59, 7.8, 33.17], [2.01, 4.9, 31.18], [0.42, 7.76, 31.22], [5.04, 4.8, 31.43], [3.42, 7.74, 31.23], [0.39, 5.88, 31.07], [1.92, 8.85, 30.6], [3.58, 5.91, 30.68], [3.63, 0.05, 53.01], [5.04, 10.78, 52.01], [3.62, 1.7, 51.98], [2.19, 10.78, 52.01], [0.53, 1.9, 52.02], [2.07, 2.91, 51.54], [3.61, 11.55, 50.78], [5.17, 2.91, 51.55], [0.53, 0.06, 51.54], [2.08, 2.99, 49.47], [3.62, 0.04, 48.98], [5.16, 2.99, 49.47], [0.53, 0.03, 49.46], [5.26, 10.67, 48.72], [3.62, 2.01, 48.74], [1.98, 10.67, 48.72], [0.53, 1.92, 48.83], [5.17, 10.7, 46.78], [3.62, 1.89, 46.78], [2.07, 10.7, 46.78], [0.53, 1.89, 46.78], [2.07, 2.96, 46.17], [3.62, 0.02, 46.17], [5.17, 2.96, 46.17], [0.53, 0.02, 46.17], [2.07, 2.97, 44.19], [3.62, 0.03, 44.19], [5.17, 2.97, 44.19], [0.53, 0.03, 44.19], [5.17, 10.71, 43.58], [3.62, 1.91, 43.58], [2.07, 10.71, 43.58], [0.53, 1.91, 43.58], [5.17, 10.7, 41.6], [3.62, 1.89, 41.6], [2.07, 10.7, 41.6], [0.53, 1.89, 41.6], [2.07, 2.96, 40.99], [3.62, 0.02, 40.99], [5.17, 2.96, 40.99], [0.53, 0.02, 40.99], [2.07, 2.97, 39.01], [3.62, 0.03, 39.01], [5.17, 2.97, 39.01], [0.53, 0.03, 39.01], [5.17, 10.71, 38.4], [3.62, 1.91, 38.4], [2.07, 10.71, 38.4], [0.53, 1.91, 38.4], [5.17, 10.7, 36.43], [3.62, 1.89, 36.43], [2.07, 10.7, 36.43], [0.53, 1.89, 36.43], [2.07, 2.96, 35.82], [3.62, 0.02, 35.82], [5.17, 2.96, 35.82], [0.53, 0.02, 35.82], [2.14, 2.99, 33.84], [3.64, 0.05, 33.86], [5.21, 2.94, 33.86], [0.52, 0.04, 33.8], [5.13, 10.69, 33.19], [3.66, 1.91, 33.16], [2.12, 10.69, 33.36], [0.6, 1.96, 33.22], [5.19, 10.73, 31.2], [3.88, 1.8, 31.24], [2.15, 10.67, 31.39], [0.7, 1.88, 31.23], [3.63, -0.0, 30.62], [5.36, 2.96, 30.66], [0.58, 0.01, 31.14]], "largest_force_eV_per_A": 0.022}, "notes_on_the_results": {"warnings": ["The slab of Ba₃P₄ carries a field, by which its levels are put 0.17 eV higher at the interface than in its middle. The values are less sure for that.", "Alone, the slab of ZnO carries a field, by which its bare levels were moved 0.67 eV.", "Alone, the slab of ZnO has states deep in its gap, as a face that isn't fully reconstructed does. Its bare levels, the dipole and the work may therefore be far from a real surface's, and so may the line-up where the crystals hardly bond.", "In r²SCAN's narrower gaps the two crystals' bands overlap, so charge that passes between them may make the offsets too small.", "The joined cell has rearranged, moving an atom of P in Ba₃P₄ by 3.4 Å, and another search could end elsewhere.", "Alone, the slab of Ba₃P₄ has rearranged, moving an atom of P by 2.0 Å, much as in the joined cell. Its bare levels are that slab's, and the work is measured against it."]}, "run_times": ["structure search with the learned potential PET-MAD and D3 (200 atoms): 633 s on 16 vCPUs (AMD EPYC).", "r²SCAN+rVV10 potentials and edges of a bulk crystal in our DFT code, 2 runs (4 to 14 atoms): 4 to 18 s each on 16 vCPUs (AMD EPYC, Intel Xeon).", "HSE06 band edges of a bulk crystal in our DFT code, 2 runs (4 to 14 atoms): 13 to 19 s each on 16 vCPUs (AMD EPYC, Intel Xeon).", "r²SCAN+rVV10 relaxation of a slab in our DFT code, 5 runs (56 to 200 atoms): 77 to 843 s each on 16 vCPUs (Intel Xeon).", "r²SCAN+rVV10 single point of a slab in our DFT code, 5 runs (56 to 200 atoms): 70 to 655 s each on 16 vCPUs (AMD EPYC, Intel Xeon)."]}